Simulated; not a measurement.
{"material": "amorphous Si₁₈As₁₂Te₇₀", "family": "chalcogenide glasses", "design": {"Ge": 0, "As": 12, "Sb": 0, "Si": 18, "Ga": 0, "chalcogens": {"Te": 100}}, "nominal_atomic_percent": {"Si": 18, "As": 12, "Te": 70.0}, "method": "One small cell of this glass, which a learned potential quenched from the melt. r²SCAN-D3 in the DFT code relaxed the atoms without spin, in a cell whose volume the potential had set, and HSE06 was run on the result. A gap lies between a cell's highest filled and lowest empty levels at Γ. The gap without tail states leaves about four orbitals per hundred atoms out of each band. The formation energy is from the elements' crystals, with no correction. The quench is many orders of magnitude faster than any real melt's, and the glass has no hydrogen or pores, so a deposited film may be denser or lighter. This composition may crystallise or unmix when it is really melted. In tests r²SCAN-D3 lowered the potential's resting cells by 20 to 75 meV/atom, so the potential's structures are approximate.", "check_against_measurements": "None of these values has been checked against measurements.", "atoms_in_the_cell": {"As": 10, "Si": 15, "Te": 57}, "shows_crystalline_order": false, "formation_energy_ev_per_atom": 0.048, "r2scan_gap_ev": 0.803, "r2scan_gap_without_tail_states_ev": 1.223, "hse06_gap_ev": 1.165, "hse06_gap_without_tail_states_ev": 1.636, "relaxation": {"converged": true, "steps": 21, "energy_change_ev": -2.023, "largest_force_left_ev_per_angstrom": 0.05}, "structure_from_the_learned_potential": {"cubic_cell_side_angstrom": 14.239, "positions_angstrom": {"As": [[2.001, 3.073, 8.531], [8.576, 12.843, 12.592], [1.37, 3.055, 4.604], [10.459, 5.834, 13.897], [4.847, 6.771, 6.37], [11.712, 10.895, 7.783], [10.208, 11.024, 13.0], [10.733, 9.231, 6.179], [7.798, 3.888, 8.802], [7.353, 3.967, 0.637]], "Si": [[4.376, 10.086, 5.203], [8.53, 4.535, 5.332], [12.412, 2.292, 9.836], [0.725, 11.507, 0.541], [9.514, 10.016, 10.966], [9.08, 2.83, 11.904], [12.797, 8.36, 1.536], [7.338, 13.169, 1.662], [11.957, 9.912, 4.227], [7.197, 2.616, 2.595], [5.684, 5.703, 0.789], [8.854, 5.669, 1.478], [5.416, 4.185, 9.067], [0.891, 1.084, 7.703], [12.563, 8.994, 8.966]], "Te": [[6.453, 8.818, 5.829], [0.295, 5.836, 10.702], [8.371, 5.993, 7.359], [13.98, 8.458, 3.763], [9.45, 11.522, 8.977], [0.109, 1.563, 11.308], [9.311, 2.26, 6.028], [3.686, 5.445, 2.3], [13.121, 13.199, 0.211], [0.853, 3.952, 12.629], [4.643, 6.6, 9.018], [5.085, 12.817, 10.554], [2.145, 1.21, 1.604], [6.579, 11.774, 13.949], [10.151, 5.554, 3.675], [4.819, 6.1, 12.661], [0.704, 9.31, 9.671], [1.02, 11.128, 7.553], [10.205, 1.176, 10.351], [7.75, 11.463, 3.47], [11.104, 8.065, 10.777], [9.854, 12.653, 5.068], [2.729, 8.263, 5.784], [3.851, 8.628, 13.423], [1.824, 0.578, 5.422], [12.421, 7.405, 7.016], [4.295, 2.779, 7.301], [12.665, 1.574, 7.411], [5.622, 0.665, 2.328], [10.596, 9.432, 2.135], [9.363, 14.197, 0.553], [6.682, 13.072, 6.437], [6.244, 4.225, 4.292], [12.049, 4.775, 10.002], [4.043, 12.128, 6.666], [6.866, 1.572, 12.337], [9.474, 1.67, 3.279], [12.27, 12.261, 11.986], [1.523, 11.608, 2.963], [14.013, 9.343, 13.793], [2.676, 11.908, 13.211], [12.525, 12.358, 4.176], [7.221, 7.601, 1.489], [0.941, 13.364, 9.299], [2.884, 0.461, 13.293], [5.453, 10.228, 9.672], [8.383, 5.088, 11.042], [4.69, 3.074, 11.267], [0.924, 4.609, 6.697], [6.772, 0.063, 8.913], [10.713, 3.185, 13.816], [2.186, 7.507, 1.097], [12.7, 5.904, 1.01], [13.129, 2.452, 3.903], [7.248, 8.949, 11.382], [4.29, 10.934, 2.813], [13.905, 2.454, 1.234]]}}, "structure_relaxed_by_dft": {"cubic_cell_side_angstrom": 14.239, "positions_angstrom": {"As": [[2.082, 3.322, 8.117], [8.501, 12.788, 12.928], [1.784, 2.508, 4.09], [10.21, 5.65, 13.961], [4.485, 6.615, 6.347], [11.638, 10.84, 7.686], [10.269, 11.098, 13.181], [10.609, 9.044, 6.282], [7.744, 3.92, 8.818], [7.316, 3.856, 0.8]], "Si": [[4.088, 10.003, 5.386], [8.439, 4.537, 5.399], [12.363, 2.619, 9.471], [0.634, 11.659, 0.591], [9.703, 10.02, 11.141], [9.189, 2.794, 11.793], [12.642, 8.341, 1.44], [7.238, 13.078, 1.911], [11.648, 9.713, 4.19], [7.092, 2.536, 2.775], [5.647, 5.609, 0.943], [8.776, 5.578, 1.65], [5.384, 4.007, 9.238], [0.924, 1.314, 7.551], [12.679, 9.112, 8.955]], "Te": [[6.157, 8.608, 5.766], [0.256, 5.84, 9.824], [8.163, 6.058, 7.367], [13.692, 8.311, 3.733], [9.665, 11.602, 9.195], [14.175, 1.783, 11.108], [9.145, 2.226, 6.177], [3.836, 5.644, 2.755], [13.221, 13.535, 0.279], [1.282, 4.21, 11.775], [4.409, 6.354, 9.058], [5.309, 12.575, 10.556], [2.867, 1.933, 0.777], [6.468, 11.707, 14.205], [10.074, 5.639, 3.847], [4.641, 6.144, 12.885], [0.736, 9.833, 9.717], [0.945, 11.421, 7.478], [10.246, 1.348, 10.002], [7.765, 11.198, 3.516], [11.474, 8.255, 10.996], [9.469, 12.25, 5.432], [2.422, 8.217, 6.008], [3.887, 8.536, 14.101], [2.107, 0.364, 5.56], [12.683, 7.512, 7.009], [4.39, 2.225, 7.746], [12.765, 1.926, 7.066], [5.538, 0.534, 2.722], [10.358, 9.203, 2.021], [9.334, 13.998, 0.931], [6.567, 13.013, 6.488], [6.114, 4.018, 4.55], [11.87, 5.01, 10.039], [3.963, 11.857, 7.145], [7.054, 1.379, 12.094], [9.441, 1.762, 3.444], [12.093, 12.664, 12.159], [1.29, 11.975, 3.026], [14.04, 9.472, 13.884], [2.616, 11.861, 13.295], [12.02, 12.189, 4.062], [7.219, 7.541, 1.388], [0.924, 13.757, 9.332], [2.875, 0.328, 12.788], [5.849, 10.075, 9.598], [8.48, 5.098, 11.04], [5.01, 3.21, 11.662], [1.493, 4.462, 5.853], [6.943, 14.19, 8.979], [10.74, 3.096, 13.767], [1.993, 7.228, 1.328], [12.715, 6.041, 0.379], [13.625, 2.082, 3.137], [7.424, 8.962, 11.599], [3.942, 10.992, 3.026], [0.384, 3.172, 0.782]]}}, "run_times": ["a learned potential's quench at 0.5 K/ps in LAMMPS, 4 melts to a run, 4 runs (400 atoms): 5,148 to 7,121 s each on 4 vCPUs (AMD EPYC, Intel Xeon).", "a learned potential's quench of 6 small cells in LAMMPS (80 atoms): 236 s on 4 vCPUs (AMD EPYC).", "r²SCAN-D3 relaxation, 6 runs (80 to 83 atoms): 108 to 656 s each on 16 vCPUs (AMD EPYC, Intel Xeon).", "r²SCAN-D3 single point, 6 runs (80 to 83 atoms): 10 to 15 s each on 16 vCPUs (AMD EPYC).", "HSE06 single point, 6 runs (80 to 83 atoms): 31 to 71 s each on 16 vCPUs (AMD EPYC, Intel Xeon)."]}